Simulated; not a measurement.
{"material": "amorphous As₅₂Se₄₈", "family": "chalcogenide glasses", "design": {"Ge": 0, "As": 52, "Sb": 0, "Si": 0, "Ga": 0, "chalcogens": {"Se": 100}}, "nominal_atomic_percent": {"As": 52, "Se": 48.0}, "method": "One small cell of this glass, which a learned potential quenched from the melt. r²SCAN-D3 in the DFT code relaxed the atoms without spin, in a cell whose volume the potential had set, and HSE06 was run on the result. A gap lies between a cell's highest filled and lowest empty levels at Γ. The gap without tail states leaves about four orbitals per hundred atoms out of each band. The formation energy is from the elements' crystals, with no correction. The quench is many orders of magnitude faster than any real melt's, and the glass has no hydrogen or pores, so a deposited film may be denser or lighter. This composition may crystallise or unmix when it is really melted. In tests r²SCAN-D3 lowered the potential's resting cells by 20 to 75 meV/atom, so the potential's structures are approximate.", "check_against_measurements": "None of these values has been checked against measurements.", "atoms_in_the_cell": {"As": 42, "Se": 39}, "shows_crystalline_order": false, "formation_energy_ev_per_atom": -0.012, "r2scan_gap_ev": 1.26, "r2scan_gap_without_tail_states_ev": 1.717, "hse06_gap_ev": 1.73, "hse06_gap_without_tail_states_ev": 2.205, "relaxation": {"converged": true, "steps": 18, "energy_change_ev": -2.228, "largest_force_left_ev_per_angstrom": 0.043}, "structure_from_the_learned_potential": {"cubic_cell_side_angstrom": 13.418, "positions_angstrom": {"As": [[9.496, 5.849, 7.322], [0.693, 6.122, 12.985], [0.351, 2.822, 0.325], [7.487, 1.491, 9.216], [12.597, 11.876, 3.069], [13.193, 11.989, 10.867], [7.015, 0.423, 4.454], [7.453, 12.072, 0.612], [4.331, 9.291, 10.179], [10.684, 5.869, 5.141], [0.02, 12.583, 8.483], [10.29, 9.606, 4.925], [4.637, 8.269, 7.952], [11.01, 13.071, 8.084], [2.804, 8.911, 13.31], [9.307, 11.327, 3.388], [7.363, 7.242, 10.366], [3.903, 2.023, 10.566], [11.864, 9.315, 8.532], [5.713, 6.738, 12.167], [13.005, 9.51, 10.782], [12.728, 7.17, 5.868], [3.151, 1.831, 5.111], [6.791, 9.658, 10.017], [1.45, 12.127, 4.096], [5.353, 8.381, 4.45], [8.774, 10.069, 1.314], [4.355, 10.171, 1.473], [10.718, 0.88, 1.156], [11.294, 6.065, 9.043], [5.239, 3.092, 2.606], [0.376, 11.738, 0.849], [2.646, 6.911, 5.685], [10.259, 1.713, 4.779], [5.763, 6.187, 8.777], [6.818, 4.571, 12.927], [2.254, 11.835, 11.478], [2.75, 1.247, 8.416], [9.793, 3.392, 7.736], [5.712, 0.356, 6.632], [9.381, 4.053, 2.133], [10.6, 11.007, 13.28]], "Se": [[5.563, 11.006, 12.97], [2.257, 12.838, 1.923], [7.592, 5.621, 1.532], [10.958, 9.015, 11.955], [4.847, 3.349, 0.231], [8.577, 2.025, 1.1], [2.908, 3.342, 3.236], [10.075, 10.939, 8.696], [6.223, 2.563, 7.462], [11.768, 1.972, 12.675], [11.671, 2.942, 6.288], [9.233, 7.572, 4.137], [4.218, 5.74, 10.565], [2.639, 0.71, 12.181], [2.763, 6.665, 0.751], [4.72, 6.058, 4.759], [0.948, 0.829, 5.138], [1.26, 4.054, 11.856], [5.855, 0.65, 10.823], [11.81, 2.084, 2.952], [2.703, 3.247, 7.038], [13.01, 4.887, 1.32], [13.293, 5.758, 7.747], [5.785, 8.339, 2.054], [0.502, 1.533, 9.188], [3.48, 11.422, 9.404], [5.268, 0.649, 2.812], [0.828, 9.391, 1.153], [7.552, 12.874, 7.917], [0.816, 6.067, 4.329], [8.533, 3.64, 4.339], [8.878, 12.245, 12.083], [10.952, 3.783, 9.796], [11.057, 12.699, 5.722], [6.694, 9.474, 7.629], [3.023, 9.033, 4.563], [7.117, 11.426, 4.356], [0.221, 10.195, 7.252], [12.226, 9.535, 3.486]]}}, "structure_relaxed_by_dft": {"cubic_cell_side_angstrom": 13.418, "positions_angstrom": {"As": [[9.149, 5.89, 7.322], [0.875, 6.041, 12.946], [0.23, 2.91, 0.638], [7.473, 1.44, 8.866], [12.562, 11.818, 3.017], [13.376, 11.962, 10.935], [6.812, 0.443, 4.261], [7.433, 12.102, 0.458], [4.571, 9.167, 10.21], [10.178, 5.851, 5.076], [0.191, 12.536, 8.558], [10.019, 9.666, 4.886], [5.046, 8.15, 7.972], [11.219, 13.023, 8.155], [2.734, 8.766, 13.376], [9.183, 11.388, 3.323], [7.49, 7.213, 10.605], [4.093, 1.877, 10.366], [11.888, 9.152, 8.79], [5.64, 6.733, 12.254], [13.181, 9.497, 10.884], [12.645, 7.391, 6.12], [3.128, 1.984, 5.145], [7.024, 9.653, 10.162], [1.473, 12.263, 3.907], [5.605, 8.403, 4.559], [8.845, 10.173, 1.171], [4.415, 10.058, 1.352], [10.512, 0.859, 1.303], [10.922, 6.155, 9.107], [5.18, 3.096, 2.567], [0.312, 11.282, 0.901], [2.816, 7.419, 5.977], [10.379, 1.382, 4.996], [6.004, 6.09, 8.957], [6.706, 4.543, 12.805], [2.397, 11.697, 11.46], [2.734, 1.316, 8.29], [9.557, 3.43, 7.565], [5.702, 0.092, 6.45], [9.391, 4.178, 2.109], [10.646, 11.269, 13.225]], "Se": [[5.643, 10.799, 12.83], [1.795, 13.054, 1.639], [7.669, 5.65, 1.246], [11.177, 9.154, 12.198], [4.715, 3.384, 0.26], [8.435, 2.14, 1.339], [2.889, 3.507, 3.3], [10.267, 10.898, 8.726], [5.923, 2.386, 7.268], [11.731, 1.926, 12.93], [11.616, 2.931, 6.351], [8.995, 7.683, 3.967], [4.218, 5.703, 10.589], [2.95, 0.587, 12.015], [3.017, 6.475, 0.649], [4.569, 6.22, 4.844], [0.991, 0.869, 5.149], [1.179, 3.824, 12.018], [5.855, 0.25, 10.232], [11.759, 1.919, 3.078], [2.523, 3.38, 7.029], [12.931, 5.147, 1.305], [12.998, 5.802, 7.902], [5.928, 8.37, 2.119], [0.523, 1.408, 9.184], [3.358, 11.085, 9.345], [5.009, 0.673, 2.689], [1.212, 9.206, 1.751], [7.93, 13.025, 7.348], [0.937, 6.635, 4.64], [8.475, 4.269, 4.373], [8.886, 12.423, 11.981], [10.439, 3.839, 9.745], [11.435, 12.705, 5.774], [7.089, 9.365, 7.752], [3.486, 9.502, 4.892], [6.871, 11.471, 3.972], [0.121, 9.483, 7.083], [11.96, 9.524, 3.431]]}}, "run_times": ["a learned potential's quench at 0.5 K/ps in LAMMPS, 4 melts to a run, 4 runs (400 atoms): 7,286 to 7,372 s each on 4 vCPUs (Intel Xeon).", "a learned potential's quench of 6 small cells in LAMMPS (81 atoms): 247 s on 4 vCPUs (Intel Xeon).", "r²SCAN-D3 relaxation, 6 runs (80 to 81 atoms): 125 to 419 s each on 16 vCPUs (AMD EPYC).", "r²SCAN-D3 single point, 6 runs (80 to 81 atoms): 9 to 20 s each on 16 vCPUs (AMD EPYC, Intel Xeon).", "HSE06 single point, 6 runs (80 to 81 atoms): 29 to 55 s each on 16 vCPUs (AMD EPYC, Intel Xeon)."]}